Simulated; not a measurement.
{"material": "amorphous Si₆₅Al₂₉Ta₆ oxide", "family": "silicate, aluminate and oxynitride glasses", "design": {"Al": 29, "Mg": 0, "Sr": 0, "La": 0, "Y": 0, "Sc": 0, "Ta": 6, "Ti": 0, "nitrogen": 0}, "nominal_atomic_percent": {"Si": 22.53, "Al": 10.05, "Ta": 2.08, "O": 65.34}, "method": "One small cell of this glass, which a learned potential quenched from the melt. r²SCAN in the DFT code relaxed the atoms without spin, in a cell whose volume the potential had set, and HSE06 was run on the result. A gap lies between a cell's highest filled and lowest empty levels at Γ, so tail and defect states count. The formation energy is from the elements' crystals and O₂ and N₂ molecules, with no correction. The quench is many orders of magnitude faster than any real melt's, and the glass has no hydrogen or pores, so a deposited film may be denser or lighter. This composition may crystallise or unmix when it is really melted.", "check_against_measurements": "None of these values has been checked against measurements.", "atoms_in_the_cell": {"Al": 8, "O": 53, "Si": 18, "Ta": 2}, "shows_crystalline_order": false, "formation_energy_ev_per_atom": -2.939, "r2scan_gap_ev": 3.782, "hse06_gap_ev": 5.017, "relaxation": {"converged": true, "steps": 7, "energy_change_ev": -0.114, "largest_force_left_ev_per_angstrom": 0.051}, "structure_from_the_learned_potential": {"cubic_cell_side_angstrom": 10.577, "positions_angstrom": {"Al": [[8.763, 2.105, 1.155], [4.157, 2.898, 4.564], [0.8, 4.079, 0.622], [8.476, 4.902, 0.24], [8.135, 5.958, 5.516], [2.149, 5.581, 9.572], [3.449, 2.516, 10.033], [2.42, 10.292, 9.151]], "O": [[8.159, 2.096, 5.542], [0.375, 7.41, 6.225], [9.686, 3.598, 0.422], [2.389, 8.861, 5.293], [7.722, 0.154, 7.48], [3.839, 2.596, 6.252], [10.101, 9.906, 7.539], [3.888, 5.526, 5.809], [7.762, 5.147, 1.802], [0.112, 8.581, 3.932], [9.181, 5.716, 6.978], [1.163, 4.911, 6.209], [8.713, 8.873, 2.082], [3.658, 6.288, 9.893], [10.175, 6.736, 2.26], [6.143, 6.977, 9.731], [3.351, 1.278, 8.651], [5.362, 3.919, 3.801], [4.662, 8.002, 6.318], [10.38, 3.079, 4.419], [8.389, 2.461, 2.832], [5.767, 6.588, 4.233], [7.287, 4.541, 9.481], [4.635, 8.112, 1.082], [1.014, 5.871, 0.373], [3.252, 10.025, 2.465], [8.588, 9.588, 9.856], [2.13, 7.728, 1.807], [4.207, 1.602, 3.477], [7.388, 2.263, 0.079], [3.998, 0.035, 6.38], [0.974, 6.044, 8.426], [1.119, 3.887, 2.25], [8.047, 8.137, 7.83], [8.467, 7.181, 4.303], [2.822, 9.555, 10.572], [6.584, 6.122, 6.589], [0.919, 0.599, 9.238], [0.088, 8.576, 0.439], [2.139, 3.803, 10.005], [1.902, 6.5, 4.307], [3.2, 1.707, 0.971], [9.575, 0.573, 1.074], [8.894, 6.341, 9.864], [5.041, 3.106, 9.683], [8.01, 4.509, 4.503], [5.205, 5.684, 1.44], [2.731, 9.076, 7.939], [2.495, 3.804, 4.356], [9.69, 1.913, 7.65], [1.678, 1.515, 3.205], [7.057, 2.569, 7.945], [1.551, 1.144, 6.776]], "Si": [[8.726, 3.01, 4.294], [5.174, 6.573, 5.767], [3.212, 8.869, 1.35], [0.285, 0.778, 7.785], [4.886, 6.754, 0.222], [3.109, 1.07, 2.454], [0.707, 7.264, 1.193], [8.14, 1.698, 7.121], [0.252, 6.012, 7.027], [2.383, 5.242, 5.21], [3.198, 1.33, 6.975], [8.64, 9.603, 8.223], [3.442, 9.092, 6.509], [9.407, 7.858, 3.186], [9.39, 9.596, 0.729], [1.172, 3.01, 3.551], [1.192, 7.876, 4.906], [6.616, 3.01, 9.461]], "Ta": [[6.277, 5.245, 2.946], [7.566, 6.48, 8.595]]}}, "structure_relaxed_by_dft": {"cubic_cell_side_angstrom": 10.577, "positions_angstrom": {"Al": [[8.756, 2.08, 1.162], [4.161, 2.876, 4.569], [0.8, 4.058, 0.632], [8.467, 4.864, 0.241], [8.132, 5.956, 5.507], [2.128, 5.587, 9.581], [3.458, 2.496, 10.037], [2.409, 10.279, 9.143]], "O": [[8.142, 2.084, 5.542], [0.384, 7.419, 6.219], [9.688, 3.586, 0.418], [2.392, 8.882, 5.273], [7.716, 0.151, 7.507], [3.859, 2.606, 6.266], [10.113, 9.909, 7.55], [3.888, 5.538, 5.779], [7.727, 5.129, 1.782], [0.123, 8.607, 3.919], [9.171, 5.737, 6.991], [1.167, 4.928, 6.217], [8.715, 8.876, 2.087], [3.641, 6.297, 9.883], [10.189, 6.741, 2.29], [6.119, 6.959, 9.718], [3.367, 1.262, 8.644], [5.363, 3.9, 3.772], [4.653, 8.003, 6.299], [10.379, 3.072, 4.45], [8.395, 2.466, 2.836], [5.781, 6.586, 4.212], [7.291, 4.551, 9.463], [4.649, 8.114, 1.08], [0.996, 5.863, 0.385], [3.252, 10.014, 2.473], [8.612, 9.606, 9.869], [2.158, 7.709, 1.778], [4.217, 1.588, 3.478], [7.395, 2.275, 0.071], [4.012, 0.052, 6.335], [0.953, 6.067, 8.436], [1.096, 3.856, 2.264], [8.056, 8.139, 7.88], [8.492, 7.184, 4.313], [2.826, 9.541, 10.562], [6.576, 6.131, 6.573], [0.923, 0.619, 9.24], [0.103, 8.575, 0.464], [2.139, 3.806, 10.002], [1.9, 6.514, 4.312], [3.176, 1.71, 0.982], [9.61, 0.572, 1.089], [8.871, 6.347, 9.891], [5.039, 3.128, 9.684], [8.012, 4.503, 4.511], [5.165, 5.672, 1.434], [2.72, 9.084, 7.906], [2.491, 3.801, 4.357], [9.686, 1.899, 7.644], [1.681, 1.5, 3.23], [7.052, 2.566, 7.939], [1.569, 1.14, 6.771]], "Si": [[8.725, 3.001, 4.302], [5.174, 6.587, 5.744], [3.221, 8.874, 1.34], [0.3, 0.786, 7.78], [4.862, 6.761, 0.218], [3.107, 1.057, 2.465], [0.712, 7.261, 1.216], [8.139, 1.688, 7.124], [0.249, 6.03, 7.027], [2.373, 5.246, 5.192], [3.214, 1.326, 6.971], [8.66, 9.62, 8.239], [3.444, 9.117, 6.485], [9.414, 7.879, 3.191], [9.41, 9.6, 0.738], [1.157, 2.981, 3.568], [1.194, 7.898, 4.898], [6.616, 3.016, 9.452]], "Ta": [[6.245, 5.24, 2.917], [7.564, 6.485, 8.617]]}}, "run_times": ["a learned potential's quench at 7 K/ps in LAMMPS, 4 melts to a run, 4 runs (398 to 404 atoms): 4,171 to 4,236 s each on 4 vCPUs (AMD EPYC).", "a learned potential's quench of 6 small cells in LAMMPS (81 atoms): 181 s on 4 vCPUs (AMD EPYC).", "r²SCAN relaxation, 6 runs (81 to 83 atoms): 27 to 106 s each on 16 vCPUs (AMD EPYC, Intel Xeon).", "r²SCAN single point, 6 runs (81 to 83 atoms): 7 to 22 s each on 16 vCPUs (AMD EPYC).", "HSE06 single point, 6 runs (81 to 83 atoms): 15 to 29 s each on 16 vCPUs (AMD EPYC)."]}